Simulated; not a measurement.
{"formula": "Cs2Th(PO4)2", "space_group": "I4_1/amd", "property": "Bader charges", "method": {"name": "r²SCAN, with Bader's analysis of the density", "program": "our DFT code", "known_error": "In our tests on over 100 crystals, our DFT code's and VASP's mean charges of an element differed by 0.01 e in the median, and by about 0.3 e at most, in perchlorates, where our DFT code's match a calculation with all the electrons."}, "notes": ["A Bader charge is not an oxidation state: in a salt it's usually smaller, and in an alloy it also counts how the atoms share the space.", "Our own script averages the atoms' charges, and gives any maximum of the density on a bond between two like atoms of a non-metal or metalloid to those atoms.", "The values leave out spin–orbit coupling.", "The remaining notes are on the crystal's structure and ground state.", "The gap in r²SCAN is typically 20 to 30% too narrow, by our tests."], "structure": {"origin_choice": 2, "cell": {"a": 7.22, "c": 17.613}, "sites": [["Cs", "8c", 0, 0, 0], ["Th", "4b", 0, 0.25, 0.375], ["P", "8e", 0, 0.25, 0.197], ["O", "16h", 0, 0.0769, 0.6044], ["O", "16h", 0, 0.0818, 0.251]], "relaxed_in": "r²SCAN", "starting_structure": "a guess, made by putting other elements into another crystal's structure, and relaxing or resizing it with learned potentials"}, "values": {"mean_charges_e": {"Cs": 0.9, "Th": 2.93, "P": 3.87, "O": -1.56}, "mean_basin_volumes_Å3": {"Cs": 34.4, "Th": 17.4, "P": 2.8, "O": 16.4}}, "ground_state": {"method": "r²SCAN", "program": "our DFT code", "energy_above_hull_meV_per_atom": 0, "magnetic_order": "none"}, "notes_on_the_results": {"notes": ["The basins leave out 3% of the cell, where the density is under 0.001 electrons per bohr³."]}, "run_times": {"this_property": ["Our DFT code, r²SCAN single point with Bader charges (26 atoms, 75 k-points): 51 s on 4 vCPUs (Intel Xeon)."]}}